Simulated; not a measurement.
{"material": "P2₁/c Bi₂O₃(010) on R-3m Sb₂Te₃(0001)", "family": "junctions of semiconductors and insulators", "design": {"substrate": "Sb2Te3", "film": "Bi2O3", "fit": 1}, "method": "One abrupt interface between two stoichiometric slabs in vacuum, at 0 K, with the film strained to the substrate. Indices are on the axes of each space group's standard setting. Each crystal was relaxed beforehand in r²SCAN+rVV10 in VASP. The learned potential PET-MAD ranked its faces and endings, and with D3 chose the arrangement, and but for magnetic metals and some other magnets set the film's thinning and inner displacements and each slab's far face, which DFT holds as they are. r²SCAN+rVV10 in our DFT code (PAW, 480 eV, dipole correction) relaxed up to 6 Å on each side of the interface, and the same atoms of each slab alone, for up to three pairs of endings. The values are those of the pair with the highest work of separation less the cost of its two cuts, which is the potential's less what the bare slabs gain in DFT. Band edges are those of the unstrained bulk crystals in HSE06, plus any spin–orbit shift, lined up by the atoms' potentials in each slab's middle, and followed to the interface along any field there. The spin–orbit shifts of Sb₂Te₃ and Bi₂O₃ are HSE06's own, on that build. They're how far the whole zone's edges move, against the mean potential, when the coupling is turned on.", "check_against_measurements": {"summary": "The valence offsets were compared with published measurements on 103 pairs, whatever face was measured, and the conduction offsets on 40, many of them derived from measured gaps. They were 0.91 and 0.93 eV off (root mean square). Half of the valence offsets were within 0.38 eV, but 19 missed by over 1 eV, and the worst by 3.9 eV. Sorted afterwards, those with a face that is said to be made neutral by a partly filled plane, or with a warning of a field, did no better than predicting no change, and those with a gap of over 6 eV were about 1.2 eV off. The work and the dipole are unchecked. About a fifth of the library was added after this comparison: most of its magnets, ordered alloys and semimetals, every crystal of over 24 atoms, and those with Pr, Nd or a noble gas.", "properties": {"valence offset": {"bar": "missed, with a mean error in a change of 0.92 eV, against a bar of 0.35 and 1.76 for predicting no change", "least_change_taken_as_resolved": "0.95 eV"}, "conduction offset": {"bar": "missed, with a mean error in a change of 0.70 eV, against a bar of 0.35 and 1.42 for predicting no change", "least_change_taken_as_resolved": "0.95 eV"}}}, "known_limit": "Our DFT code often warns that a k-mesh, which is shifted off Γ, lacks the crystal's symmetry. For 107 bulk crystals with that warning, the HSE06 gaps were within 0.1 eV of VASP's. Its effect on the slabs is untested.", "warnings": ["Nothing tests how far the two crystals would react in time, or whether this interface could be grown. Other faces, endings or oxygen contents can give very different values."], "caution": "Some of these results are doubtful; see the notes after them.", "substrate": {"formula": "Sb2Te3", "space_group": "R-3m", "lattice_lengths_A": [4.282, 4.282, 31.137], "face": "(0001)", "cells_in_the_ending": 1, "outer_planes_before_relaxing": "Te, Sb at 1.7 Å", "on_the_relaxed_bare_face": "each element's outermost atom lies at a depth of 0.0 Å for Te and 1.7 Å for Sb", "hse06_gap_eV": null, "r2scan_rvv10_gap_without_spin_orbit_coupling_eV": 0.32, "spin_orbit_coupling_included": true, "bare_ionisation_energy_eV": null, "bare_electron_affinity_eV": null}, "film": {"formula": "Bi2O3", "space_group": "P2_1/c", "lattice_lengths_A": [5.869, 8.058, 7.445], "face": "(010)", "cells_in_the_ending": 1, "outer_planes_before_relaxing": "BiO, BiO₂ at 1.3 Å, BiO₂ at 2.0 Å", "on_the_relaxed_bare_face": "each element's outermost atom lies at a depth of 0.0 Å for O and 0.1 Å for Bi", "note": "The lattice lengths are the unstrained crystal's, and the bare levels the strained film's.", "hse06_gap_eV": 2.94, "r2scan_rvv10_gap_without_spin_orbit_coupling_eV": 2.6, "spin_orbit_coupling_included": true, "bare_ionisation_energy_eV": 5.71, "bare_electron_affinity_eV": 2.77}, "fit": "2 cells of Bi₂O₃(010) on 5 of Sb₂Te₃(0001), with [001] along [10-10], in 79.4 Å² and 175 atoms; the film is strained by +3.0% and −4.4% in the plane and +1.6% along its normal", "values": {"valence_offset_eV": null, "conduction_offset_eV": null, "work_of_separation_J_per_m2": 0.27, "shortest_distance_across_A": 3.14, "interface_dipole_eV": -0.13, "alignment": null}, "standard_errors": {}, "definitions": {"valence_offset_eV": "The film's valence edge less the substrate's.", "conduction_offset_eV": "The film's conduction edge less the substrate's.", "work_of_separation_J_per_m2": "The energy to part the interface into two relaxed slabs, with the film still strained.", "shortest_distance_across_A": "The shortest distance between an atom of the substrate and one of the film.", "interface_dipole_eV": "How far joining raises the film's levels against the substrate's, from where a common vacuum level puts them."}, "search": ["the learned potential PET-MAD, with D3's dispersion, relaxed 32 placings, and has a work of separation of 0.27 J/m² for this one", "Sb₂Te₃ ends, before relaxing and in one cell of its face, in Te, Sb at 1.7 Å", "Bi₂O₃ ends, before relaxing and in one cell of its face, in BiO, BiO₂ at 1.3 Å, BiO₂ at 2.0 Å"], "other_endings": [], "bonding": "shortest distance across 3.14 Å (O–Te, the film's atom first); contacts within 1.17 times their covalent radii and 0.7 Å of both atoms' shortest: none", "structure": {"cell_A": [[0.0, 7.417, 0.0], [-10.705, -3.708, 0.0], [0.0, 0.0, 64.0]], "symbols": "Te Sb Te Sb Te Te Sb Te Sb Te Te Sb Te Sb Te Te Sb Te Sb Te Te Sb Te Sb Te Te Sb Te Sb Te Te Sb Te Sb Te Te Sb Te Sb Te Te Sb Te Sb Te Te Sb Te Sb Te Te Sb Te Sb Te Te Sb Te Sb Te Te Sb Te Sb Te Te Sb Te Sb Te Te Sb Te Sb Te O Bi O Bi O O Bi O Bi O O Bi O Bi O O Bi O Bi O O Bi O Bi O O Bi O Bi O O Bi O Bi O O Bi O Bi O O Bi O Bi O O Bi O Bi O O Bi O Bi O O Bi O Bi O O Bi O Bi O O Bi O Bi O O Bi O Bi O O Bi O Bi O O Bi O Bi O O Bi O Bi O O Bi O Bi O O Bi O Bi O", "substrate_atoms": 75, "positions_from_the_learned_potential_A": [[-8.56, 0.0, 6.79], [-6.42, 1.24, 8.48], [-8.56, 2.47, 10.45], [-6.42, 3.71, 12.42], [-6.42, 1.24, 14.12], [-8.56, 2.47, 17.15], [-8.56, 0.0, 18.85], [-6.42, 1.24, 20.82], [-8.56, 2.47, 22.8], [-6.42, 3.71, 24.5], [-6.42, 1.24, 27.53], [-8.56, 2.47, 29.23], [-8.57, -0.01, 31.2], [-6.48, 1.23, 33.15], [-8.58, 2.46, 34.92], [-4.28, 0.0, 6.79], [-2.14, 1.24, 8.48], [-4.28, 2.47, 10.45], [-2.14, 3.71, 12.42], [-2.14, 1.24, 14.12], [-4.28, 2.47, 17.15], [-4.28, 0.0, 18.85], [-2.14, 1.24, 20.82], [-4.28, 2.47, 22.8], [-2.14, 3.71, 24.5], [-2.14, 1.24, 27.53], [-4.28, 2.47, 29.23], [-4.29, -0.0, 31.21], [-2.15, 1.24, 33.14], [-4.32, 2.42, 34.81], [-6.42, 3.71, 6.79], [-4.28, 4.95, 8.48], [-6.42, -1.23, 10.45], [-4.28, -0.0, 12.42], [-4.28, 4.94, 14.12], [-6.42, -1.24, 17.15], [-6.42, 3.71, 18.85], [-4.28, 4.94, 20.82], [-6.42, -1.24, 22.8], [-4.28, -0.0, 24.5], [-4.28, 4.94, 27.53], [-6.42, -1.24, 29.23], [-6.42, 3.72, 31.19], [-4.26, 4.92, 33.15], [-6.37, -1.2, 34.83], [-10.7, 3.71, 6.79], [-8.56, -2.47, 8.48], [-10.7, -1.23, 10.45], [-8.56, -0.0, 12.42], [-8.56, -2.47, 14.12], [-10.71, -1.24, 17.15], [-10.71, -3.71, 18.85], [-8.56, -2.47, 20.82], [-0.0, 2.47, 22.8], [-8.56, -0.0, 24.5], [-8.56, -2.47, 27.53], [-10.71, -1.24, 29.23], [-10.69, 3.71, 31.22], [-8.6, -2.46, 33.2], [-0.04, 2.47, 34.85], [-2.14, 3.71, 6.79], [-10.7, 1.24, 8.48], [-2.14, 6.18, 10.45], [-0.0, 7.42, 12.42], [-0.0, 4.94, 14.12], [-2.14, 6.18, 17.15], [-2.14, 3.71, 18.85], [-0.0, 4.94, 20.82], [-2.14, 6.18, 22.8], [-0.0, 7.42, 24.5], [-10.71, 1.24, 27.53], [-2.14, 6.18, 29.23], [-2.14, 3.71, 31.2], [-10.67, 1.25, 33.2], [-2.1, 6.21, 34.86], [-10.0, 2.18, 57.21], [-8.56, 0.68, 57.13], [-1.81, -0.01, 56.05], [-0.76, 2.26, 55.95], [-1.81, 4.57, 55.76], [-9.72, 0.0, 55.45], [-0.18, 6.17, 55.31], [-9.95, -2.72, 55.13], [-3.07, 4.14, 54.11], [-1.65, 2.38, 54.05], [-1.7, 6.08, 53.12], [-3.08, 0.35, 53.01], [-9.89, 0.93, 51.91], [-0.3, 2.41, 51.85], [-9.82, 3.74, 51.69], [-1.92, 0.86, 51.29], [-0.73, 5.9, 51.13], [-1.84, 3.67, 51.06], [-8.65, 4.22, 49.95], [-10.06, -1.5, 49.82], [-10.06, 2.21, 49.06], [-8.65, 0.52, 48.93], [-1.85, -0.04, 47.82], [-0.73, 2.19, 47.76], [-1.92, 4.57, 47.6], [-9.82, 0.03, 47.19], [-0.29, 6.12, 47.04], [-9.89, -2.78, 46.97], [-3.08, 4.08, 45.86], [-1.67, 2.39, 45.73], [-1.67, 6.09, 44.97], [-3.08, 0.37, 44.84], [-9.89, 0.93, 43.73], [-0.3, 2.41, 43.66], [-9.82, 3.74, 43.51], [-1.92, 0.86, 43.1], [-0.73, 5.9, 42.95], [-1.83, 3.68, 42.88], [-8.66, 4.26, 41.78], [-10.04, -1.48, 41.68], [-10.07, 2.26, 40.75], [-8.66, 0.48, 40.68], [-1.81, -0.07, 39.64], [-0.85, 2.18, 39.47], [-1.99, 4.61, 39.4], [-9.91, 0.03, 39.03], [-0.28, 6.09, 38.84], [-9.94, -2.81, 38.75], [-3.2, 3.98, 37.7], [-1.73, 2.47, 37.56], [-4.65, 0.32, 57.21], [-3.2, 6.24, 57.13], [-7.16, 1.84, 56.05], [-6.11, 4.11, 55.95], [-7.16, -0.99, 55.76], [-4.37, 5.57, 55.45], [-5.54, 0.61, 55.31], [-4.6, 2.84, 55.13], [-8.43, -1.42, 54.11], [-7.01, 4.23, 54.05], [-7.05, 0.52, 53.12], [-8.44, 2.2, 53.01], [-4.54, -0.92, 51.91], [-5.65, 4.26, 51.85], [-4.46, 1.88, 51.69], [-7.27, 2.71, 51.29], [-6.08, 0.34, 51.13], [-7.2, -1.89, 51.06], [-3.29, 2.37, 49.95], [-4.71, 4.07, 49.82], [-4.71, 0.36, 49.06], [-3.29, 6.08, 48.93], [-7.2, 1.81, 47.82], [-6.08, 4.05, 47.76], [-7.27, -0.99, 47.6], [-4.46, 5.59, 47.19], [-5.65, 0.55, 47.04], [-4.54, 2.78, 46.97], [-8.44, -1.48, 45.86], [-7.03, 4.24, 45.73], [-7.03, 0.53, 44.97], [-8.44, 2.23, 44.84], [-4.54, -0.92, 43.73], [-5.65, 4.26, 43.66], [-4.46, 1.88, 43.51], [-7.27, 2.71, 43.1], [-6.08, 0.34, 42.95], [-7.19, -1.88, 42.88], [-3.3, 2.4, 41.78], [-4.68, 4.08, 41.68], [-4.72, 0.4, 40.76], [-3.29, 6.05, 40.7], [-7.14, 1.77, 39.66], [-6.2, 3.98, 39.51], [-7.34, -0.96, 39.39], [-4.57, 5.61, 39.06], [-5.61, 0.49, 38.85], [-4.57, 2.76, 38.79], [-8.51, -1.62, 37.7], [-7.08, 4.25, 37.6]], "relaxed_positions_A": [[-8.56, 0.0, 6.79], [-6.42, 1.24, 8.48], [-8.56, 2.47, 10.45], [-6.42, 3.71, 12.42], [-6.42, 1.24, 14.12], [-8.56, 2.47, 17.15], [-8.56, 0.0, 18.85], [-6.42, 1.24, 20.82], [-8.56, 2.47, 22.8], [-6.42, 3.71, 24.5], [-6.42, 1.24, 27.53], [-8.56, 2.47, 29.23], [-8.58, -0.02, 31.21], [-6.46, 1.21, 33.17], [-8.56, 2.46, 34.96], [-4.28, 0.0, 6.79], [-2.14, 1.24, 8.48], [-4.28, 2.47, 10.45], [-2.14, 3.71, 12.42], [-2.14, 1.24, 14.12], [-4.28, 2.47, 17.15], [-4.28, 0.0, 18.85], [-2.14, 1.24, 20.82], [-4.28, 2.47, 22.8], [-2.14, 3.71, 24.5], [-2.14, 1.24, 27.53], [-4.28, 2.47, 29.23], [-4.3, -0.01, 31.21], [-2.14, 1.23, 33.15], [-4.31, 2.4, 34.83], [-6.42, 3.71, 6.79], [-4.28, 4.95, 8.48], [-6.42, -1.23, 10.45], [-4.28, 0.0, 12.42], [-4.28, 4.94, 14.12], [-6.42, -1.24, 17.15], [-6.42, 3.71, 18.85], [-4.28, 4.94, 20.82], [-6.42, -1.24, 22.8], [-4.28, 0.0, 24.5], [-4.28, 4.94, 27.53], [-6.42, -1.24, 29.23], [-6.41, 3.71, 31.2], [-4.26, 4.91, 33.15], [-6.37, -1.23, 34.86], [-10.7, 3.71, 6.79], [-8.56, -2.47, 8.48], [-10.7, -1.23, 10.45], [-8.56, 0.0, 12.42], [-8.56, -2.47, 14.12], [-10.71, -1.24, 17.15], [-10.71, -3.71, 18.85], [-8.56, -2.47, 20.82], [0.0, 2.47, 22.8], [-8.56, 0.0, 24.5], [-8.56, -2.47, 27.53], [-10.71, -1.24, 29.23], [-10.69, 3.69, 31.23], [-8.61, -2.46, 33.23], [-0.05, 2.44, 34.9], [-2.14, 3.71, 6.79], [-10.7, 1.24, 8.48], [-2.14, 6.18, 10.45], [0.0, 7.42, 12.42], [0.0, 4.94, 14.12], [-2.14, 6.18, 17.15], [-2.14, 3.71, 18.85], [0.0, 4.94, 20.82], [-2.14, 6.18, 22.8], [0.0, 7.42, 24.5], [-10.71, 1.24, 27.53], [-2.14, 6.18, 29.23], [-2.13, 3.7, 31.21], [-10.66, 1.25, 33.25], [-2.11, 6.19, 34.89], [-10.0, 2.19, 57.2], [-8.56, 0.69, 57.13], [-1.81, 0.01, 56.05], [-0.76, 2.27, 55.95], [-1.81, 4.59, 55.76], [-9.72, 0.02, 55.44], [-0.18, 6.18, 55.3], [-9.95, -2.71, 55.12], [-3.07, 4.16, 54.11], [-1.65, 2.39, 54.04], [-1.7, 6.1, 53.11], [-3.08, 0.36, 53.0], [-9.89, 0.94, 51.9], [-0.29, 2.42, 51.84], [-9.82, 3.75, 51.68], [-1.92, 0.87, 51.28], [-0.73, 5.92, 51.12], [-1.84, 3.68, 51.06], [-8.65, 4.24, 49.95], [-10.06, -1.48, 49.81], [-10.06, 2.23, 49.06], [-8.65, 0.53, 48.92], [-1.84, -0.03, 47.81], [-0.73, 2.21, 47.75], [-1.92, 4.58, 47.59], [-9.81, 0.05, 47.19], [-0.29, 6.13, 47.03], [-9.89, -2.76, 46.96], [-3.08, 4.1, 45.85], [-1.67, 2.4, 45.72], [-1.67, 6.11, 44.96], [-3.08, 0.39, 44.83], [-9.89, 0.94, 43.72], [-0.29, 2.42, 43.66], [-9.82, 3.75, 43.5], [-1.92, 0.87, 43.09], [-0.73, 5.93, 42.96], [-1.84, 3.69, 42.88], [-8.65, 4.27, 41.78], [-10.04, -1.48, 41.67], [-10.08, 2.24, 40.73], [-8.66, 0.49, 40.69], [-1.81, -0.07, 39.62], [-0.84, 2.17, 39.48], [-1.99, 4.62, 39.4], [-9.89, 0.02, 39.03], [-0.28, 6.08, 38.83], [-9.93, -2.8, 38.76], [-3.2, 3.99, 37.71], [-1.72, 2.49, 37.57], [-4.64, 0.34, 57.2], [-3.2, 6.25, 57.13], [-7.16, 1.86, 56.05], [-6.11, 4.13, 55.95], [-7.16, -0.98, 55.76], [-4.37, 5.58, 55.44], [-5.54, 0.62, 55.3], [-4.6, 2.85, 55.12], [-8.43, -1.41, 54.11], [-7.0, 4.25, 54.04], [-7.05, 0.54, 53.11], [-8.44, 2.22, 53.0], [-4.53, -0.91, 51.9], [-5.65, 4.27, 51.84], [-4.46, 1.9, 51.68], [-7.27, 2.73, 51.28], [-6.08, 0.35, 51.12], [-7.2, -1.88, 51.06], [-3.29, 2.39, 49.95], [-4.71, 4.08, 49.81], [-4.71, 0.37, 49.06], [-3.29, 6.09, 48.92], [-7.2, 1.83, 47.81], [-6.08, 4.06, 47.75], [-7.27, -0.98, 47.59], [-4.46, 5.61, 47.19], [-5.65, 0.57, 47.03], [-4.54, 2.8, 46.96], [-8.44, -1.46, 45.85], [-7.02, 4.26, 45.72], [-7.03, 0.54, 44.96], [-8.44, 2.24, 44.83], [-4.53, -0.91, 43.72], [-5.65, 4.27, 43.66], [-4.46, 1.9, 43.5], [-7.27, 2.73, 43.09], [-6.08, 0.37, 42.96], [-7.2, -1.88, 42.87], [-3.29, 2.41, 41.77], [-4.67, 4.09, 41.68], [-4.72, 0.39, 40.74], [-3.3, 6.06, 40.7], [-7.15, 1.77, 39.64], [-6.19, 3.99, 39.52], [-7.33, -0.96, 39.41], [-4.55, 5.59, 39.06], [-5.62, 0.5, 38.84], [-4.56, 2.76, 38.8], [-8.51, -1.61, 37.72], [-7.07, 4.27, 37.61]], "largest_force_eV_per_A": 0.036}, "notes_on_the_results": {"warnings": ["Over the whole zone, and with spin–orbit coupling, HSE06 leaves Sb₂Te₃ next to no gap, so it has no band edges to line up.", "The comparison with measurements had no search of the whole zone, and took every spin–orbit shift from r²SCAN, so it doesn't test how the edges of Bi₂O₃ are found here."], "why_null": "Values of hse06_gap_eV, bare_ionisation_energy_eV, bare_electron_affinity_eV, valence_offset_eV, conduction_offset_eV and alignment that aren't known to be sound are left out."}, "run_times": ["structure search with the learned potential PET-MAD and D3 (175 atoms): 308 s on 16 vCPUs (AMD EPYC).", "r²SCAN+rVV10 potentials and edges of a bulk crystal in our DFT code, 2 runs (5 to 20 atoms): 5 to 8 s each on 16 vCPUs (AMD EPYC).", "HSE06 band edges of a bulk crystal in our DFT code (5 atoms): 10 s on 16 vCPUs (AMD EPYC).", "HSE06 band edges of a bulk crystal in our DFT code (20 atoms): 19 s on 60 vCPUs (Intel Xeon).", "r²SCAN+rVV10 relaxation of a slab in our DFT code, 3 runs (75 to 175 atoms): 61 to 484 s each on 16 vCPUs (AMD EPYC).", "r²SCAN+rVV10 single point of a slab in our DFT code, 3 runs (75 to 175 atoms): 94 to 378 s each on 16 vCPUs (AMD EPYC, Intel Xeon).", "HSE06 band edges of Sb₂Te₃, at listed points and over the zone, in our DFT code (5 atoms): 10 s on 16 vCPUs (AMD EPYC).", "HSE06 band edges of Sb₂Te₃ over the zone, without and with spin–orbit coupling, each started from r²SCAN, in our DFT code (5 atoms): 398 s on 16 vCPUs (Intel Xeon).", "HSE06 band edges of Bi₂O₃, at listed points and over the zone, in our DFT code (20 atoms): 18 s on 16 vCPUs (AMD EPYC).", "HSE06 band edges of Bi₂O₃ over the zone, without and with spin–orbit coupling, each started from r²SCAN, in our DFT code (20 atoms): 169 s on 16 vCPUs (Intel Xeon)."]}